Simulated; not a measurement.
{"material": "amorphous Ge₁₁Si₁₀Te₇₉", "family": "chalcogenide glasses", "design": {"Ge": 11, "As": 0, "Sb": 0, "Si": 10, "Ga": 0, "chalcogens": {"Te": 100}}, "nominal_atomic_percent": {"Ge": 11, "Si": 10, "Te": 79.0}, "method": "One small cell of this glass, which a learned potential quenched from the melt. r²SCAN-D3 in the DFT code relaxed the atoms without spin, in a cell whose volume the potential had set, and HSE06 was run on the result. A gap lies between a cell's highest filled and lowest empty levels at Γ. The gap without tail states leaves about four orbitals per hundred atoms out of each band. The formation energy is from the elements' crystals, with no correction. The quench is many orders of magnitude faster than any real melt's, and the glass has no hydrogen or pores, so a deposited film may be denser or lighter. This composition may crystallise or unmix when it is really melted. In tests r²SCAN-D3 lowered the potential's resting cells by 20 to 75 meV/atom, so the potential's structures are approximate.", "check_against_measurements": "None of these values has been checked against measurements.", "atoms_in_the_cell": {"Ge": 9, "Si": 8, "Te": 64}, "shows_crystalline_order": false, "formation_energy_ev_per_atom": 0.062, "r2scan_gap_ev": 0.287, "r2scan_gap_without_tail_states_ev": 1.028, "hse06_gap_ev": 0.482, "hse06_gap_without_tail_states_ev": 1.399, "relaxation": {"converged": true, "steps": 33, "energy_change_ev": -2.951, "largest_force_left_ev_per_angstrom": 0.058}, "structure_from_the_learned_potential": {"cubic_cell_side_angstrom": 14.307, "positions_angstrom": {"Ge": [[9.771, 3.044, 3.482], [1.595, 14.126, 6.159], [1.151, 6.128, 6.335], [1.236, 3.491, 9.422], [3.0, 8.4, 13.94], [2.553, 3.452, 12.385], [12.655, 8.028, 5.745], [7.39, 6.008, 8.81], [13.332, 2.245, 3.545]], "Si": [[0.269, 0.885, 14.242], [10.824, 10.56, 4.011], [4.848, 10.698, 1.043], [10.238, 6.672, 10.33], [8.538, 10.479, 1.033], [8.864, 0.367, 11.051], [0.236, 12.434, 11.711], [13.108, 4.664, 3.552]], "Te": [[7.105, 12.118, 8.587], [3.575, 6.03, 0.51], [6.674, 10.228, 2.741], [10.353, 11.948, 1.965], [11.318, 1.77, 5.178], [8.649, 2.404, 12.52], [0.184, 4.382, 11.658], [6.898, 2.528, 7.491], [9.358, 8.172, 0.457], [5.003, 13.224, 0.729], [12.269, 8.023, 9.672], [13.783, 0.565, 11.829], [7.452, 14.306, 4.189], [4.469, 2.535, 6.125], [1.473, 1.69, 4.287], [12.783, 5.342, 6.032], [2.749, 12.402, 12.052], [2.63, 5.326, 4.323], [9.764, 12.664, 7.978], [12.085, 12.121, 5.566], [11.061, 4.914, 2.128], [13.596, 7.736, 14.052], [6.465, 14.029, 10.548], [10.105, 0.932, 8.92], [3.94, 0.068, 7.304], [8.694, 1.143, 2.016], [13.754, 2.497, 7.831], [8.826, 9.654, 5.197], [0.774, 8.716, 6.373], [10.779, 8.91, 7.379], [4.374, 5.358, 12.247], [11.399, 9.255, 13.126], [7.857, 11.607, 13.149], [11.443, 3.18, 11.824], [14.168, 14.029, 8.164], [5.728, 3.05, 1.264], [2.47, 5.611, 8.524], [5.89, 1.68, 13.113], [13.742, 11.333, 9.63], [7.682, 4.881, 0.556], [5.27, 9.237, 7.367], [13.551, 11.543, 13.863], [10.191, 12.929, 12.329], [9.772, 4.95, 8.552], [5.964, 4.019, 9.687], [12.306, 8.661, 3.24], [3.448, 11.734, 9.442], [4.825, 14.053, 3.367], [12.477, 1.257, 1.24], [6.277, 6.811, 6.573], [7.513, 6.405, 2.857], [2.177, 2.436, 0.477], [1.81, 11.852, 4.915], [8.016, 7.902, 10.483], [5.287, 9.46, 13.205], [13.904, 12.474, 3.406], [10.677, 5.702, 12.63], [0.637, 6.074, 2.546], [3.043, 1.838, 10.364], [1.151, 8.394, 12.093], [1.372, 13.019, 0.753], [3.543, 8.937, 9.572], [7.868, 4.359, 4.717], [2.623, 9.798, 1.836]]}}, "structure_relaxed_by_dft": {"cubic_cell_side_angstrom": 14.307, "positions_angstrom": {"Ge": [[9.774, 3.148, 3.418], [1.685, 14.183, 6.131], [1.327, 6.172, 6.32], [1.197, 3.453, 9.192], [3.108, 8.656, 13.692], [1.955, 3.585, 12.234], [12.773, 8.023, 5.745], [7.597, 5.767, 8.709], [13.398, 2.269, 3.633]], "Si": [[0.261, 0.886, 14.295], [10.849, 10.474, 4.132], [5.125, 10.838, 0.791], [10.523, 6.215, 10.157], [8.825, 10.285, 1.042], [8.537, 0.451, 11.431], [14.159, 12.325, 12.037], [13.225, 4.683, 3.493]], "Te": [[6.849, 12.539, 8.592], [3.704, 6.31, 0.316], [6.768, 9.996, 2.515], [10.426, 11.903, 2.107], [11.263, 1.883, 5.143], [8.347, 2.715, 12.548], [0.011, 4.837, 11.064], [7.006, 2.12, 7.676], [9.836, 8.063, 0.548], [5.375, 13.339, 0.476], [12.644, 7.265, 9.338], [13.553, 0.524, 11.995], [7.781, 14.165, 3.687], [4.996, 2.149, 5.727], [1.484, 2.048, 4.687], [13.103, 5.32, 6.002], [2.411, 12.332, 11.739], [2.635, 5.653, 4.11], [9.533, 12.162, 9.1], [12.012, 11.995, 5.773], [11.022, 5.24, 2.459], [13.477, 7.501, 13.227], [6.231, 13.773, 11.023], [9.939, 0.591, 9.313], [3.841, 0.302, 7.503], [8.882, 1.365, 1.705], [13.497, 2.285, 7.985], [8.874, 9.465, 5.224], [0.788, 8.665, 6.81], [10.726, 8.447, 7.312], [3.962, 5.336, 12.103], [11.477, 9.504, 12.65], [8.431, 11.143, 12.978], [11.265, 2.868, 12.486], [14.163, 13.959, 8.02], [5.769, 3.522, 1.374], [2.932, 4.954, 7.948], [5.39, 2.521, 13.235], [12.841, 10.955, 10.44], [7.665, 5.552, 0.641], [5.989, 9.305, 7.783], [13.679, 11.549, 0.064], [10.008, 13.408, 13.006], [9.849, 4.447, 8.496], [6.005, 3.811, 9.563], [12.526, 8.783, 3.292], [2.417, 11.574, 9.045], [5.107, 0.079, 3.064], [12.567, 1.001, 1.52], [6.263, 6.816, 6.646], [7.343, 6.508, 3.211], [1.579, 2.98, 0.429], [1.916, 11.961, 4.863], [8.457, 7.717, 10.234], [5.284, 9.81, 12.79], [13.805, 12.723, 3.8], [10.632, 5.519, 12.613], [0.57, 6.214, 2.391], [2.758, 1.803, 10.475], [1.24, 8.647, 11.867], [1.62, 13.15, 0.599], [3.517, 9.0, 9.152], [7.685, 4.144, 4.651], [2.892, 9.954, 1.65]]}}, "run_times": ["a learned potential's quench at 0.5 K/ps in LAMMPS, 4 melts to a run, 4 runs (400 atoms): 4,517 to 6,653 s each on 4 vCPUs (AMD EPYC, Intel Xeon).", "a learned potential's quench of 6 small cells in LAMMPS (81 atoms): 296 s on 4 vCPUs (AMD EPYC).", "r²SCAN-D3 relaxation, 6 runs (81 atoms): 130 to 571 s each on 16 vCPUs (AMD EPYC).", "r²SCAN-D3 single point, 6 runs (81 atoms): 11 to 19 s each on 16 vCPUs (AMD EPYC).", "HSE06 single point, 6 runs (81 atoms): 30 to 62 s each on 16 vCPUs (AMD EPYC, Intel Xeon)."]}